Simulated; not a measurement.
{"formula": "Ba3Ga2Se6", "space_group": "C2/c", "property": "phonon spectrum", "method": {"name": "harmonic phonons by finite displacements in r²SCAN+rVV10", "program": "Our DFT code for the forces and phonopy 4.13 for the interpolation, with our own scripts for the force constants and sums", "known_error": "In our tests of r²SCAN, 11 of 136 crystals with a measured structure had an imaginary mode, and in 7 crystals whose lowest mode was at 20i to 73i cm⁻¹, VASP's lay within 9 cm⁻¹ of it."}, "notes": ["The LO–TO splitting is from Born charges and ε∞ found by perturbation theory in our DFT code with r²SCAN.", "The optical frequencies at Γ are without the shift of the longitudinal modes.", "The zone's boundary is listed only where a wave doubles the cell.", "A negative frequency is an imaginary one.", "Wavevectors q are in the reciprocal axes of the conventional cell. After ≡ comes the shortest equivalent one.", "The remaining notes are on the crystal's structure and ground state.", "The gap in r²SCAN+rVV10 is typically 20 to 30% too narrow, by our tests."], "caution": "Some of these results are doubtful; see the notes after them.", "values": {"has_imaginary_modes": null, "highest_frequency_cm-1": 291, "optical_frequencies_at_gamma_cm-1": [36, 38, 40, 45, 48, 54, 54, 58, 62, 65, 66, 67, 68, 74, 75, 75, 77, 79, 80, 81, 81, 87, 88, 93, 93, 102, 103, 106, 108, 108, 111, 113, 115, 116, 118, 122, 123, 123, 125, 126, 128, 132, 132, 132, 138, 141, 144, 180, 183, 186, 190, 204, 207, 216, 224, 244, 245, 255, 264, 267, 272, 272, 272], "highest_longitudinal_frequency_at_gamma_cm-1": 291, "frequencies_at_zone_boundary_cm-1": {"q = (1, 0, 0) ≡ (0, 1, 0)": [-4, 20, 38, 38, 41, 46, 47, 50, 53, 54, 62, 64, 64, 65, 68, 68, 69, 70, 72, 77, 77, 82, 85, 85, 87, 87, 88, 95, 95, 105, 108, 109, 112, 114, 115, 115, 116, 120, 122, 124, 125, 126, 128, 129, 129, 133, 135, 138, 142, 144, 180, 183, 188, 192, 206, 206, 220, 222, 243, 255, 256, 258, 269, 275, 276, 280], "q = (1/2, 1/2, 0)": [24, 32, 35, 38, 40, 48, 52, 53, 54, 59, 59, 60, 63, 65, 70, 70, 72, 72, 73, 75, 80, 81, 82, 83, 86, 87, 91, 94, 97, 98, 108, 108, 110, 112, 115, 116, 118, 118, 118, 120, 124, 126, 128, 129, 133, 135, 137, 138, 140, 146, 181, 181, 189, 191, 206, 207, 220, 222, 244, 249, 258, 262, 269, 272, 273, 289], "q = (0, 0, 1/2)": [26, 26, 30, 30, 40, 40, 51, 51, 52, 52, 57, 57, 67, 67, 69, 69, 74, 74, 77, 77, 80, 80, 81, 81, 83, 83, 93, 93, 104, 104, 106, 106, 111, 111, 111, 111, 118, 118, 120, 120, 126, 126, 130, 130, 134, 134, 141, 141, 144, 144, 181, 181, 190, 190, 206, 206, 226, 226, 246, 246, 261, 261, 270, 270, 273, 273], "q = (1/2, 1/2, 1/2)": [31, 38, 38, 43, 43, 47, 48, 53, 54, 54, 60, 62, 62, 66, 66, 71, 72, 73, 74, 77, 79, 82, 83, 85, 88, 90, 91, 93, 97, 98, 104, 107, 108, 110, 113, 116, 116, 118, 120, 120, 123, 126, 126, 131, 133, 133, 136, 140, 140, 147, 180, 183, 187, 191, 206, 207, 216, 228, 241, 253, 258, 262, 267, 271, 279, 282], "q = (1, 0, 1/2) ≡ (0, 1, 1/2)": [31, 31, 38, 38, 41, 41, 47, 47, 52, 52, 59, 59, 63, 63, 68, 68, 72, 72, 78, 78, 82, 82, 84, 84, 87, 87, 94, 94, 103, 103, 106, 106, 109, 109, 115, 115, 116, 116, 122, 122, 124, 124, 130, 130, 132, 132, 136, 136, 142, 142, 181, 181, 191, 191, 206, 206, 223, 223, 246, 246, 260, 260, 270, 270, 278, 278]}, "dispersion_cm-1": {"(ζ, 0, 0)": {"ζ = 0": [0, 0, 0, 36, 38, 40, 45, 48, 54, 54, 58, 61, 66, 66, 67, 68, 74, 75, 75, 77, 79, 80, 81, 83, 88, 89, 93, 93, 102, 103, 108, 108, 111, 112, 113, 116, 118, 118, 122, 123, 125, 126, 128, 129, 132, 132, 138, 141, 144, 146, 180, 183, 187, 190, 204, 207, 219, 224, 245, 247, 255, 264, 267, 272, 272, 291], "ζ = 1/2*": [23, 27, 33, 41, 43, 51, 52, 52, 55, 57, 58, 58, 63, 66, 67, 68, 73, 74, 76, 78, 79, 81, 82, 84, 87, 89, 89, 94, 96, 98, 108, 108, 110, 112, 114, 115, 117, 118, 119, 120, 125, 125, 126, 132, 134, 135, 136, 138, 139, 145, 181, 181, 189, 191, 206, 207, 220, 223, 244, 249, 259, 261, 267, 273, 274, 289], "ζ = 1": [-4, 20, 38, 38, 41, 46, 47, 50, 53, 54, 62, 64, 64, 65, 68, 68, 69, 70, 72, 77, 77, 82, 85, 85, 87, 87, 88, 95, 95, 105, 108, 109, 112, 114, 115, 115, 116, 120, 122, 124, 125, 126, 128, 129, 129, 133, 135, 138, 142, 144, 180, 183, 188, 192, 206, 206, 220, 222, 243, 255, 256, 258, 269, 275, 276, 280]}, "(0, ζ, 0)": {"ζ = 0": [0, 0, 0, 36, 38, 41, 45, 48, 54, 54, 58, 62, 65, 66, 67, 69, 74, 75, 75, 77, 80, 81, 81, 81, 87, 88, 93, 97, 102, 103, 106, 108, 108, 111, 114, 115, 116, 118, 122, 123, 125, 126, 128, 128, 132, 132, 137, 141, 144, 151, 180, 183, 186, 191, 204, 207, 216, 227, 244, 255, 257, 264, 267, 272, 272, 280], "ζ = 1/2*": [7, 16, 26, 36, 39, 43, 48, 51, 52, 58, 59, 59, 61, 64, 67, 67, 70, 73, 74, 76, 81, 81, 83, 84, 86, 87, 94, 97, 99, 105, 107, 109, 109, 112, 114, 115, 116, 120, 122, 123, 124, 125, 127, 130, 131, 134, 134, 139, 143, 148, 180, 183, 187, 192, 205, 207, 218, 224, 243, 255, 256, 261, 268, 274, 274, 280], "ζ = 5/6*": [-5, 20, 34, 37, 42, 47, 48, 51, 52, 54, 61, 63, 63, 64, 67, 67, 69, 70, 71, 77, 79, 82, 84, 84, 87, 88, 90, 95, 96, 105, 107, 109, 111, 114, 115, 115, 116, 120, 122, 124, 125, 126, 128, 130, 130, 133, 135, 138, 142, 145, 180, 183, 188, 192, 206, 206, 219, 223, 243, 255, 256, 259, 269, 275, 276, 280], "ζ = 1": [-4, 20, 38, 38, 41, 46, 47, 50, 53, 54, 62, 64, 64, 65, 68, 68, 69, 70, 72, 77, 77, 82, 85, 85, 87, 87, 88, 95, 95, 105, 108, 109, 112, 114, 115, 115, 116, 120, 122, 124, 125, 126, 128, 129, 129, 133, 135, 138, 142, 144, 180, 183, 188, 192, 206, 206, 220, 222, 243, 255, 256, 258, 269, 275, 276, 280]}, "(0, 0, ζ)": {"ζ = 0": [0, 0, 0, 36, 40, 42, 45, 48, 54, 54, 58, 61, 66, 66, 67, 68, 74, 75, 75, 77, 79, 81, 81, 86, 88, 88, 93, 93, 102, 103, 107, 108, 108, 111, 113, 115, 116, 118, 122, 123, 125, 126, 128, 130, 132, 132, 138, 141, 144, 144, 180, 183, 189, 190, 204, 207, 224, 227, 245, 250, 255, 264, 267, 272, 272, 274], "ζ = 1/4*": [14, 16, 26, 36, 37, 42, 44, 49, 51, 54, 59, 61, 66, 68, 68, 70, 72, 74, 75, 78, 78, 80, 81, 84, 84, 89, 91, 94, 103, 104, 107, 107, 108, 111, 113, 114, 114, 118, 121, 121, 125, 128, 128, 130, 131, 136, 139, 141, 142, 145, 180, 182, 189, 190, 204, 207, 225, 227, 245, 248, 258, 264, 268, 271, 273, 274], "ζ = 1/2": [26, 26, 30, 30, 40, 40, 51, 51, 52, 52, 57, 57, 67, 67, 69, 69, 74, 74, 77, 77, 80, 80, 81, 81, 83, 83, 93, 93, 104, 104, 106, 106, 111, 111, 111, 111, 118, 118, 120, 120, 126, 126, 130, 130, 134, 134, 141, 141, 144, 144, 181, 181, 190, 190, 206, 206, 226, 226, 246, 246, 261, 261, 270, 270, 273, 273]}}, "density_of_states": {"bin_width_cm-1": 20, "percent_of_modes": [1, 5, 11, 15, 12, 15, 14, 3, 0, 6, 4, 2, 5, 6, 1], "percent_imaginary": "<0.1"}, "mean_frequency_cm-1": null, "zero_point_energy_meV_per_atom": null, "vibrational_entropy_J_per_K_mol_atoms": null, "isochoric_heat_capacity_J_per_K_mol_atoms": null}, "structure": {"cell": {"a": 9.421, "b": 14.909, "c": 9.4, "beta": 91.62}, "sites": [["Ba", "4e", 0, 0.0368, 0.25], ["Ba", "8f", 0.0918, 0.3594, 0.0126], ["Ga", "8f", 0.1829, 0.1608, 0.5669], ["Se", "8f", 0.0659, 0.1397, 0.9557], ["Se", "8f", 0.178, 0.4559, 0.3309], ["Se", "8f", 0.2242, 0.3075, 0.6732]], "relaxed_in": "r²SCAN+rVV10", "starting_structure": "a guess, made by putting other elements into another crystal's structure, and relaxing or resizing it with learned potentials"}, "ground_state": {"method": "r²SCAN+rVV10", "program": "our DFT code", "energy_above_hull_meV_per_atom": 10, "magnetic_order": "none"}, "notes_on_the_results": {"notes": ["The force constants are from frozen waves at 6 distinct wavevectors, on a superlattice that is at least 17 Å across. One more wave was calculated, where the interpolation was imaginary.", "It isn't settled whether any mode is imaginary. The lowest calculated mode is 5i cm⁻¹ at q = (0, 4/5, 0). That mode's stiffness is within the calculation's noise of zero. It has 56% of its kinetic energy on Ba and 38% on Se. Ba moves furthest.", "The sums over the modes don't count as values, since they need every mode to be real, which is in doubt. With every imaginary mode taken as a real one of the same size, the sums over the zone give a mean frequency of 124 cm⁻¹, a zero-point energy of 23.0 meV per atom, and at 298 K an entropy of 42.4 and a heat capacity of 24.0 J/(K·mol of atoms). The lowest gap in the spectrum runs from 151 to 180 cm⁻¹.", "The dispersion's lines are in the reciprocal axes of the conventional cell, and run from Γ up to the wave that doubles the primitive cell. A point with * is interpolated, which is least sure for the lowest branches, and can make a real mode imaginary. At ζ = 0 the longitudinal modes have their shift for that direction. Here the interpolation may well make the lowest modes too soft."]}, "run_times": {"this_property": ["Our DFT code, r²SCAN+rVV10 single point, 170 runs: from 21 s (22 atoms, 4×4×4 k-mesh) to 6.2 min (110 atoms, 15 k-points) on 16 vCPUs, summing to 5.3 h.", "Our DFT code, r²SCAN DFPT permittivity and Born charges with their ground state (22 atoms, 3×3×3 k-mesh, further k-points of its own for the field's response): 64 s on 16 vCPUs (Intel Xeon).", "phonopy, phonon spectrum and thermal properties from given force constants (22 atoms): 7 s on 4 vCPUs (AMD EPYC).", "phonopy, phonon density of states from given force constants (22 atoms): 3 s on 4 vCPUs (AMD EPYC).", "phonopy, phonon dispersion from given force constants (22 atoms): 2 s on 4 vCPUs (AMD EPYC).", "Together these used 86 vCPU-hours."]}}